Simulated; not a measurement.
{"formula": "FeNiPt4", "space_group": "Cmmm", "property": "Bader charges", "method": {"name": "r²SCAN, with Bader's analysis of the density", "program": "our DFT code", "known_error": "In our tests on over 100 crystals, our DFT code's and VASP's mean charges of an element differed by 0.01 e in the median, and by about 0.3 e at most, in perchlorates, where our DFT code's match a calculation with all the electrons."}, "notes": ["A Bader charge is not an oxidation state: in a salt it's usually smaller, and in an alloy it also counts how the atoms share the space.", "Our own script averages the atoms' charges, and gives any maximum of the density on a bond between two like atoms of a non-metal or metalloid to those atoms.", "Electrons between the atoms, as in an electride, count as an atom's unless the density has a maximum there.", "The values leave out spin–orbit coupling.", "The remaining notes are on the crystal's structure and ground state.", "r²SCAN can give a metal moments that are too large, or that the real one lacks, and can choose the wrong order."], "structure": {"cell": {"a": 3.874, "b": 11.269, "c": 3.879}, "sites": [["Fe", "2a", 0, 0, 0], ["Ni", "2c", 0.5, 0, 0.5], ["Pt", "4i", 0, 0.3448, 0], ["Pt", "4j", 0, 0.1581, 0.5]], "relaxed_in": "r²SCAN", "starting_structure": "a guess, made by putting other elements into another crystal's structure, and relaxing or resizing it with learned potentials"}, "values": {"mean_charges_e": {"Fe": 0.98, "Ni": 0.4, "Pt": -0.34}, "mean_basin_volumes_Å3": {"Fe": 9.2, "Ni": 10.0, "Pt": 16.4}}, "ground_state": {"method": "r²SCAN", "program": "our DFT code", "energy_above_hull_meV_per_atom": 0, "magnetic_order": "ferromagnetic"}, "run_times": {"this_property": ["Our DFT code, r²SCAN single point with Bader charges (6 atoms, 1,280 k-points, spin-polarised): 34 s on 16 vCPUs (AMD EPYC)."]}}